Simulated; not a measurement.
{"material": "I-4 Zr₃Te(110) on Fd-3m Mg₂GeO₄(110)", "family": "metals on semiconductors and insulators", "design": {"substrate": "Mg2GeO4", "film": "Zr3Te", "fit": 1}, "method": "One abrupt interface between two stoichiometric slabs in vacuum, at 0 K, with the film strained to the substrate. Indices are on the axes of each space group's standard setting. Each crystal was relaxed beforehand in r²SCAN+rVV10 in VASP. The learned potential PET-MAD ranked its faces and endings, and with D3 chose the arrangement, and but for magnetic metals and some other magnets set the film's thinning and inner displacements and each slab's far face, which DFT holds as they are. r²SCAN+rVV10 in our DFT code (PAW, 480 eV, dipole correction) relaxed up to 6 Å on each side of the interface, and the same atoms of each slab alone, for up to three pairs of endings. The values are those of the pair with the highest work of separation less the cost of its two cuts, which is the potential's less what the bare slabs gain in DFT. Band edges are those of the unstrained bulk crystals in HSE06, plus any spin–orbit shift from r²SCAN in VASP, lined up by the atoms' potentials in each slab's middle, and followed to the interface along any field there.", "check_against_measurements": {"summary": "The barriers were compared with published measurements on 249 pairs, whatever face was measured and with a pair's two barriers related by its measured gap, and were 0.45 eV off for electrons and 0.53 for holes (root mean square), with the largest misses on wide gaps. Their differences between two substrates under one metal beat predicting none, though for electrons only narrowly without the gaps of over 5 eV, but those between two metals on one substrate didn't: they were 0.44 eV off against 0.38, though 70% of those measured at 0.2 eV or more had the right sign. The works were compared with those of 62 pairs, mostly from liquid drops on ceramics or glass and then raised by 28% (the median by which the solid metals' calculated surface energies exceed their liquids' measured surface tensions), and were 0.76 J/m² too high on average, most of all on nitrides, SiC and diamond, and their differences were worse than predicting none (1.04 against 0.54 J/m²). The dipole is unchecked. Where two metals' barriers were calculated to differ by 0.65 eV or more, the measured difference was typically a third of that, so a ranking of metals is the calculation's, and may not hold in real contacts. The 25 electron barriers that were calculated at 0.6 eV or less, with 1.5 eV or more for holes, were 0.5 eV too low on average. About a fifth of the library was added after this comparison: most of its magnets, ordered alloys and semimetals, every crystal of over 24 atoms, and those with Pr, Nd or a noble gas. Eleven electron barriers with those metals, seven of them Cr's, were then 0.77 eV off, or 0.43 without Cr on BN, which was 2.2 eV too low. Three more were stopped unfinished.", "properties": {"electron barrier": {"bar": "missed, with an error in a change of substrate of 0.63 eV, against a bar of 0.40 and 1.31 for predicting no change", "least_change_taken_as_resolved": "0.65 eV"}, "hole barrier": {"bar": "missed, with an error in a change of substrate of 0.80 eV, against a bar of 0.40 and 1.71 for predicting no change", "least_change_taken_as_resolved": "0.8 eV"}}, "failed": {"a barrier's change between two metals on one substrate": "an error of 0.44 eV, against a bar of 0.40 and 0.38 for predicting no change", "work of separation": "an error in a change of 1.04 J/m², against a bar of 0.45 and 0.54 for predicting no change"}}, "known_limit": "Against measurements of liquid metals on crystals with a gap, this method's works of separation did worse than predicting no change. They are those of ideal, clean faces, and can be many times the measured ones, above all on diamond, SiC and nitrides. Our DFT code often warns that a k-mesh, which is shifted off Γ, lacks the crystal's symmetry. For 107 bulk crystals with that warning, the HSE06 gaps were within 0.1 eV of VASP's. Its effect on the slabs is untested.", "warnings": ["Nothing tests how far the two crystals would react in time, or whether this interface could be grown. Other faces, endings or oxygen contents can give very different values."], "caution": "Some of these results are doubtful; see the notes after them.", "substrate": {"formula": "Mg2GeO4", "space_group": "Fd-3m", "lattice_lengths_A": [8.221, 8.221, 8.221], "face": "(110)", "cells_in_the_ending": 1, "outer_planes_before_relaxing": "MgO₂, Mg₂Ge₂O₄ at 1.5 Å, Mg₂O₄ at 2.9 Å (the cut goes through a plane of Mg₂O₄, and leaves it partly filled, with MgO₂)", "on_the_relaxed_bare_face": "each element's outermost atom lies at a depth of 0.0 Å for Mg, 0.0 Å for O and 1.4 Å for Ge", "hse06_gap_eV": 5.25, "r2scan_rvv10_gap_without_spin_orbit_coupling_eV": 4.12, "spin_orbit_coupling_included": true, "bare_ionisation_energy_eV": 8.78, "bare_electron_affinity_eV": 3.53}, "film": {"formula": "Zr3Te", "space_group": "I-4", "lattice_lengths_A": [11.365, 11.365, 5.649], "face": "(110)", "cells_in_the_ending": 1, "outer_planes_before_relaxing": "Zr, Zr₂ at 1.3 Å, Zr₂ at 1.7 Å, Zr at 3.0 Å", "on_the_relaxed_bare_face": "each element's outermost atom lies at a depth of 0.0 Å for Zr and 3.2 Å for Te", "note": "The lattice lengths are the unstrained crystal's, and the bare levels the strained film's.", "bare_work_function_eV": 3.51}, "fit": "2 cells of Zr₃Te(110) on 2 of Mg₂GeO₄(110), with [001] along [1-10], in 95.6 Å² and 260 atoms; the film is strained by +2.9% and +2.3% in the plane and −2.1% along its normal", "values": {"electron_barrier_eV": 0.59, "hole_barrier_eV": 4.66, "work_of_separation_J_per_m2": 3.32, "shortest_distance_across_A": 2.13, "interface_dipole_eV": -0.61}, "standard_errors": {}, "definitions": {"electron_barrier_eV": "The substrate's conduction edge less the Fermi level.", "hole_barrier_eV": "The Fermi level less the substrate's valence edge.", "work_of_separation_J_per_m2": "The energy to part the interface into two relaxed slabs, with the film still strained.", "shortest_distance_across_A": "The shortest distance between an atom of the substrate and one of the film.", "interface_dipole_eV": "How far joining raises the film's levels against the substrate's, from where a common vacuum level puts them."}, "search": ["the learned potential PET-MAD, with D3's dispersion, relaxed 96 placings of 6 pairs of endings, and has a work of separation of 3.35 J/m² for this one", "Mg₂GeO₄ ends, before relaxing and in one cell of its face, in MgO₂, Mg₂Ge₂O₄ at 1.5 Å, Mg₂O₄ at 2.9 Å (the cut goes through a plane of Mg₂O₄, and leaves it partly filled, with MgO₂)", "Zr₃Te ends, before relaxing and in one cell of its face, in Zr, Zr₂ at 1.3 Å, Zr₂ at 1.7 Å, Zr at 3.0 Å"], "other_endings": ["in the same DFT with Zr₃Te ending in Zr₂, ZrTe at 0.6 Å, Te at 1.2 Å, Zr at 1.8 Å, which ranks 0.41 J/m² behind: electron barrier 0.77 eV, hole barrier 4.48 eV, dipole −0.97 eV and work of separation 2.72 J/m², with a bare work function of 3.33 eV for Zr₃Te and Zr–O nearest across (its joined cell's furthest atom, of O, moved 2.88 Å; less sure, for a rearranged joined cell)", "in the same DFT with Mg₂GeO₄ ending in another arrangement of the same planes, which ranks 0.56 J/m² behind: electron barrier 0.14 eV, hole barrier 5.11 eV, dipole +0.71 eV and work of separation 2.74 J/m², with a bare ionisation energy of 7.92 eV for Mg₂GeO₄ and Zr–O nearest across (its joined cell's furthest atom, of Zr, moved 0.72 Å; less sure, for charge in r²SCAN's own bands and a rearranged bare slab)"], "bonding": "shortest distance across 2.13 Å (Zr–O, the film's atom first); contacts within 1.17 times their covalent radii and 0.7 Å of both atoms' shortest: Zr–O 11.5 per nm² at 2.13–2.76 Å, Zr–Mg 4.2 per nm² at 2.87–3.07 Å, Zr–Ge 2.1 per nm² at 3.10–3.29 Å", "structure": {"cell_A": [[5.813, 0.0, 0.0], [0.0, 16.442, 0.0], [0.0, 0.0, 50.4]], "symbols": "O Mg O Mg Mg Ge Ge O O O O O O Mg Mg O O Mg Mg Ge Ge O O O O O O Mg Mg O O Mg Mg Ge Ge O O O O O O Mg Mg O O Mg Mg Ge Ge O O O O O O Mg Mg O O Mg Mg Ge Ge O O O O O O Mg Mg O O Mg Mg Ge Ge O O O O O O Mg Mg O O Mg Mg Ge Ge O O O O O Mg O O Mg O Mg Mg Ge Ge O O O O O O Mg Mg O O Mg Mg Ge Ge O O O O O O Mg Mg O O Mg Mg Ge Ge O O O O O O Mg Mg O O Mg Mg Ge Ge O O O O O O Mg Mg O O Mg Mg Ge Ge O O O O O O Mg Mg O O Mg Mg Ge Ge O O O O O O Mg Mg O O Mg Mg Ge Ge O O O O O Mg O Te Te Zr Zr Zr Zr Zr Zr Te Te Zr Zr Zr Zr Zr Zr Te Te Zr Zr Zr Zr Zr Zr Te Te Zr Zr Zr Zr Zr Zr Te Te Zr Zr Zr Zr Zr Zr Te Te Zr Zr Zr Zr Zr Zr Te Te Zr Zr Zr Zr Zr Zr Te Te Zr Zr Zr Zr Zr Zr", "substrate_atoms": 196, "positions_from_the_learned_potential_A": [[2.91, 1.04, 7.22], [2.9, 7.4, 7.25], [2.9, 5.51, 7.31], [1.59, 5.01, 8.62], [4.22, 5.01, 8.62], [0.0, 16.23, 9.09], [2.9, 2.06, 8.6], [4.33, 3.07, 8.71], [4.4, 7.19, 8.62], [1.48, 3.07, 8.71], [1.41, 7.19, 8.62], [2.91, 5.16, 10.18], [5.81, 5.19, 10.03], [5.81, 3.1, 10.0], [2.91, 7.17, 10.13], [2.91, 0.98, 10.14], [5.81, 1.07, 10.21], [4.32, 1.07, 11.6], [1.49, 1.07, 11.6], [2.91, 4.1, 11.59], [5.81, 6.11, 11.57], [1.42, 7.19, 11.55], [1.44, 3.1, 11.6], [4.39, 7.2, 11.55], [4.37, 3.1, 11.6], [0.0, 1.03, 13.04], [2.91, 1.03, 13.04], [2.91, 7.19, 13.04], [5.81, 3.08, 13.04], [5.81, 5.14, 13.04], [2.91, 5.14, 13.04], [1.45, 5.14, 14.49], [4.36, 5.14, 14.49], [0.0, 0.0, 14.49], [2.91, 2.06, 14.49], [4.36, 3.08, 14.49], [4.36, 7.19, 14.49], [1.45, 3.08, 14.49], [1.46, 7.19, 14.49], [2.91, 5.14, 15.94], [5.81, 5.14, 15.94], [5.81, 3.08, 15.95], [2.91, 7.19, 15.95], [2.91, 1.03, 15.95], [5.81, 1.03, 15.95], [4.36, 1.03, 17.4], [1.45, 1.03, 17.4], [2.91, 4.11, 17.4], [0.0, 6.17, 17.4], [1.46, 7.2, 17.4], [1.45, 3.08, 17.4], [4.36, 7.2, 17.4], [4.36, 3.08, 17.4], [5.81, 1.03, 18.85], [2.91, 1.03, 18.85], [2.91, 7.19, 18.85], [0.0, 3.08, 18.85], [0.0, 5.14, 18.86], [2.91, 5.14, 18.86], [1.45, 5.14, 20.31], [4.36, 5.14, 20.31], [0.0, 0.0, 20.31], [2.91, 2.06, 20.31], [4.36, 3.08, 20.31], [4.36, 7.19, 20.31], [1.45, 3.08, 20.31], [1.46, 7.19, 20.31], [2.91, 5.14, 21.76], [0.0, 5.14, 21.76], [0.0, 3.08, 21.76], [2.91, 7.19, 21.76], [2.91, 1.03, 21.76], [0.0, 1.03, 21.76], [4.37, 1.02, 23.22], [1.43, 1.01, 23.21], [2.89, 4.1, 23.18], [0.01, 6.18, 23.2], [1.46, 7.2, 23.21], [1.45, 3.07, 23.24], [4.36, 7.19, 23.23], [4.34, 3.08, 23.22], [5.81, 1.05, 24.68], [2.87, 1.01, 24.68], [2.91, 7.18, 24.65], [5.8, 3.08, 24.65], [5.8, 5.14, 24.65], [2.84, 5.11, 24.65], [1.39, 5.19, 26.16], [4.31, 5.16, 25.98], [5.77, 0.13, 26.32], [2.81, 2.1, 26.06], [4.28, 3.13, 26.08], [4.41, 7.17, 26.23], [1.35, 3.1, 26.22], [1.49, 7.2, 26.07], [3.05, 5.4, 27.63], [2.85, 7.42, 27.47], [3.03, 1.24, 27.62], [2.91, 9.26, 7.22], [2.9, 15.62, 7.25], [2.9, 13.73, 7.31], [1.59, 13.23, 8.62], [4.22, 13.23, 8.62], [0.0, 8.01, 9.09], [2.9, 10.28, 8.6], [4.33, 11.29, 8.71], [4.4, 15.41, 8.62], [1.48, 11.29, 8.71], [1.41, 15.41, 8.62], [2.91, 13.38, 10.18], [5.81, 13.41, 10.03], [5.81, 11.32, 10.0], [2.91, 15.39, 10.13], [2.91, 9.2, 10.14], [5.81, 9.29, 10.21], [4.32, 9.29, 11.6], [1.49, 9.29, 11.6], [2.91, 12.32, 11.59], [5.81, 14.33, 11.57], [1.42, 15.42, 11.55], [1.44, 11.33, 11.6], [4.39, 15.42, 11.55], [4.37, 11.33, 11.6], [0.0, 9.25, 13.04], [2.91, 9.25, 13.04], [2.91, 15.41, 13.04], [5.81, 11.3, 13.04], [5.81, 13.36, 13.04], [2.91, 13.36, 13.04], [1.45, 13.36, 14.49], [4.36, 13.36, 14.49], [0.0, 8.22, 14.49], [2.91, 10.28, 14.49], [4.36, 11.31, 14.49], [4.36, 15.41, 14.49], [1.45, 11.31, 14.49], [1.46, 15.41, 14.49], [2.91, 13.36, 15.94], [5.81, 13.36, 15.94], [5.81, 11.3, 15.95], [2.91, 15.41, 15.95], [2.91, 9.25, 15.95], [5.81, 9.25, 15.95], [4.36, 9.25, 17.4], [1.45, 9.25, 17.4], [2.91, 12.33, 17.4], [0.0, 14.39, 17.4], [1.46, 15.42, 17.4], [1.45, 11.3, 17.4], [4.36, 15.42, 17.4], [4.36, 11.3, 17.4], [5.81, 9.25, 18.85], [2.91, 9.25, 18.85], [2.91, 15.41, 18.85], [0.0, 11.3, 18.85], [0.0, 13.36, 18.86], [2.91, 13.36, 18.86], [1.45, 13.36, 20.31], [4.36, 13.36, 20.31], [0.0, 8.22, 20.31], [2.91, 10.28, 20.31], [4.36, 11.31, 20.31], [4.36, 15.41, 20.31], [1.45, 11.31, 20.31], [1.46, 15.41, 20.31], [2.91, 13.36, 21.76], [0.0, 13.36, 21.76], [0.0, 11.3, 21.76], [2.91, 15.41, 21.76], [2.91, 9.25, 21.76], [0.0, 9.25, 21.76], [4.39, 9.23, 23.22], [1.45, 9.24, 23.22], [2.92, 12.32, 23.18], [5.8, 14.39, 23.2], [1.46, 15.4, 23.25], [1.47, 11.31, 23.24], [4.35, 15.41, 23.2], [4.37, 11.29, 23.24], [0.01, 9.26, 24.69], [2.94, 9.25, 24.71], [2.92, 15.4, 24.65], [0.0, 11.29, 24.68], [0.01, 13.35, 24.66], [2.98, 13.34, 24.65], [1.51, 13.38, 25.95], [4.41, 13.42, 26.16], [0.06, 8.33, 26.31], [2.98, 10.31, 26.12], [4.45, 11.32, 26.27], [4.36, 15.43, 26.05], [1.52, 11.34, 26.15], [1.4, 15.39, 26.31], [2.79, 13.65, 27.55], [3.04, 15.7, 27.48], [2.74, 9.4, 27.67], [2.66, 0.51, 43.18], [3.21, 5.33, 42.62], [5.54, 0.09, 42.3], [0.3, 6.06, 41.95], [1.7, 2.96, 41.69], [4.42, 3.6, 40.3], [3.12, 0.54, 40.18], [2.84, 6.46, 39.84], [0.21, 1.24, 39.72], [5.74, 6.0, 39.14], [1.76, 3.51, 38.67], [1.6, 0.0, 37.43], [4.17, 1.8, 37.32], [4.18, 4.83, 37.0], [1.6, 6.62, 36.9], [1.76, 3.09, 35.67], [5.75, 0.63, 35.16], [0.22, 5.35, 34.61], [2.85, 0.12, 34.53], [3.14, 6.07, 34.22], [4.37, 3.01, 34.04], [1.76, 3.58, 32.51], [0.48, 0.62, 32.35], [0.42, 6.48, 31.78], [3.41, 1.2, 31.9], [3.38, 5.88, 31.38], [5.13, 3.36, 30.76], [5.04, 0.28, 29.54], [1.96, 1.65, 29.49], [1.85, 4.77, 29.26], [4.95, 5.86, 28.82], [5.52, 2.96, 27.84], [5.57, 8.73, 43.18], [0.3, 13.55, 42.62], [2.64, 8.31, 42.3], [3.21, 14.28, 41.95], [4.61, 11.18, 41.69], [1.52, 11.83, 40.3], [0.21, 8.76, 40.18], [5.74, 14.68, 39.84], [3.12, 9.46, 39.72], [2.84, 14.22, 39.14], [4.66, 11.73, 38.67], [4.51, 8.23, 37.43], [1.27, 10.03, 37.32], [1.27, 13.05, 37.0], [4.51, 14.84, 36.9], [4.66, 11.32, 35.67], [2.84, 8.85, 35.16], [3.13, 13.57, 34.61], [5.76, 8.34, 34.53], [0.23, 14.29, 34.22], [1.46, 11.23, 34.04], [4.15, 11.85, 32.41], [2.73, 8.78, 32.16], [2.62, 14.76, 31.77], [5.67, 9.45, 31.87], [5.55, 14.32, 31.32], [1.38, 11.76, 30.83], [0.77, 8.66, 29.27], [3.73, 10.04, 29.52], [3.8, 13.12, 29.3], [0.92, 14.15, 28.71], [0.3, 11.31, 27.92]], "relaxed_positions_A": [[2.91, 1.04, 7.22], [2.9, 7.4, 7.25], [2.9, 5.51, 7.31], [1.59, 5.01, 8.62], [4.22, 5.01, 8.62], [0.0, 16.23, 9.09], [2.9, 2.06, 8.6], [4.33, 3.07, 8.71], [4.4, 7.19, 8.62], [1.48, 3.07, 8.71], [1.41, 7.19, 8.62], [2.91, 5.16, 10.18], [5.81, 5.19, 10.03], [5.81, 3.1, 10.0], [2.91, 7.17, 10.13], [2.91, 0.98, 10.14], [5.81, 1.07, 10.21], [4.32, 1.07, 11.6], [1.49, 1.07, 11.6], [2.91, 4.1, 11.59], [5.81, 6.11, 11.57], [1.42, 7.19, 11.55], [1.44, 3.1, 11.6], [4.39, 7.2, 11.55], [4.37, 3.1, 11.6], [0.0, 1.03, 13.04], [2.91, 1.03, 13.04], [2.91, 7.19, 13.04], [5.81, 3.08, 13.04], [5.81, 5.14, 13.04], [2.91, 5.14, 13.04], [1.45, 5.14, 14.49], [4.36, 5.14, 14.49], [0.0, 0.0, 14.49], [2.91, 2.06, 14.49], [4.36, 3.08, 14.49], [4.36, 7.19, 14.49], [1.45, 3.08, 14.49], [1.46, 7.19, 14.49], [2.91, 5.14, 15.94], [5.81, 5.14, 15.94], [5.81, 3.08, 15.95], [2.91, 7.19, 15.95], [2.91, 1.03, 15.95], [5.81, 1.03, 15.95], [4.36, 1.03, 17.4], [1.45, 1.03, 17.4], [2.91, 4.11, 17.4], [0.0, 6.17, 17.4], [1.46, 7.2, 17.4], [1.45, 3.08, 17.4], [4.36, 7.2, 17.4], [4.36, 3.08, 17.4], [5.81, 1.03, 18.85], [2.91, 1.03, 18.85], [2.91, 7.19, 18.85], [0.0, 3.08, 18.85], [0.0, 5.14, 18.86], [2.91, 5.14, 18.86], [1.45, 5.14, 20.31], [4.36, 5.14, 20.31], [0.0, 0.0, 20.31], [2.91, 2.06, 20.31], [4.36, 3.08, 20.31], [4.36, 7.19, 20.31], [1.45, 3.08, 20.31], [1.46, 7.19, 20.31], [2.91, 5.14, 21.76], [0.0, 5.14, 21.76], [0.0, 3.08, 21.76], [2.91, 7.19, 21.76], [2.91, 1.03, 21.76], [0.0, 1.03, 21.76], [4.37, 1.02, 23.24], [1.42, 1.01, 23.23], [2.89, 4.1, 23.19], [0.01, 6.18, 23.21], [1.46, 7.19, 23.2], [1.45, 3.08, 23.23], [4.36, 7.19, 23.22], [4.34, 3.08, 23.21], [5.81, 1.04, 24.71], [2.87, 1.03, 24.67], [2.92, 7.19, 24.66], [5.79, 3.08, 24.67], [5.8, 5.14, 24.66], [2.86, 5.12, 24.65], [1.42, 5.18, 26.14], [4.31, 5.18, 26.01], [5.77, 0.1, 26.35], [2.81, 2.12, 26.04], [4.26, 3.14, 26.08], [4.4, 7.19, 26.18], [1.35, 3.1, 26.18], [1.49, 7.18, 26.06], [3.06, 5.41, 27.66], [2.86, 7.43, 27.46], [2.96, 1.22, 27.56], [2.91, 9.26, 7.22], [2.9, 15.62, 7.25], [2.9, 13.73, 7.31], [1.59, 13.23, 8.62], [4.22, 13.23, 8.62], [0.0, 8.01, 9.09], [2.9, 10.28, 8.6], [4.33, 11.29, 8.71], [4.4, 15.41, 8.62], [1.48, 11.29, 8.71], [1.41, 15.41, 8.62], [2.91, 13.38, 10.18], [5.81, 13.41, 10.03], [5.81, 11.32, 10.0], [2.91, 15.39, 10.13], [2.91, 9.2, 10.14], [5.81, 9.29, 10.21], [4.32, 9.29, 11.6], [1.49, 9.29, 11.6], [2.91, 12.32, 11.59], [5.81, 14.33, 11.57], [1.42, 15.42, 11.55], [1.44, 11.33, 11.6], [4.39, 15.42, 11.55], [4.37, 11.33, 11.6], [0.0, 9.25, 13.04], [2.91, 9.25, 13.04], [2.91, 15.41, 13.04], [5.81, 11.3, 13.04], [5.81, 13.36, 13.04], [2.91, 13.36, 13.04], [1.45, 13.36, 14.49], [4.36, 13.36, 14.49], [0.0, 8.22, 14.49], [2.91, 10.28, 14.49], [4.36, 11.31, 14.49], [4.36, 15.41, 14.49], [1.45, 11.31, 14.49], [1.46, 15.41, 14.49], [2.91, 13.36, 15.94], [5.81, 13.36, 15.94], [5.81, 11.3, 15.95], [2.91, 15.41, 15.95], [2.91, 9.25, 15.95], [5.81, 9.25, 15.95], [4.36, 9.25, 17.4], [1.45, 9.25, 17.4], [2.91, 12.33, 17.4], [0.0, 14.39, 17.4], [1.46, 15.42, 17.4], [1.45, 11.3, 17.4], [4.36, 15.42, 17.4], [4.36, 11.3, 17.4], [5.81, 9.25, 18.85], [2.91, 9.25, 18.85], [2.91, 15.41, 18.85], [0.0, 11.3, 18.85], [0.0, 13.36, 18.86], [2.91, 13.36, 18.86], [1.45, 13.36, 20.31], [4.36, 13.36, 20.31], [0.0, 8.22, 20.31], [2.91, 10.28, 20.31], [4.36, 11.31, 20.31], [4.36, 15.41, 20.31], [1.45, 11.31, 20.31], [1.46, 15.41, 20.31], [2.91, 13.36, 21.76], [0.0, 13.36, 21.76], [0.0, 11.3, 21.76], [2.91, 15.41, 21.76], [2.91, 9.25, 21.76], [0.0, 9.25, 21.76], [4.39, 9.24, 23.24], [1.45, 9.24, 23.24], [2.92, 12.31, 23.19], [5.8, 14.39, 23.21], [1.45, 15.4, 23.24], [1.46, 11.3, 23.23], [4.35, 15.41, 23.19], [4.37, 11.3, 23.23], [0.02, 9.25, 24.7], [2.93, 9.27, 24.7], [2.91, 15.41, 24.66], [0.01, 11.28, 24.7], [0.01, 13.34, 24.66], [2.96, 13.34, 24.64], [1.51, 13.38, 25.97], [4.39, 13.39, 26.15], [0.06, 8.32, 26.34], [2.97, 10.32, 26.12], [4.45, 11.3, 26.23], [4.37, 15.4, 26.02], [1.51, 11.35, 26.16], [1.42, 15.4, 26.28], [2.8, 13.63, 27.56], [3.1, 15.68, 27.47], [2.8, 9.41, 27.65], [2.68, 0.54, 43.22], [3.23, 5.36, 42.67], [5.57, 0.12, 42.34], [0.32, 6.09, 41.99], [1.73, 2.99, 41.73], [4.45, 3.64, 40.35], [3.14, 0.57, 40.22], [2.86, 6.49, 39.89], [0.23, 1.27, 39.77], [5.77, 6.03, 39.18], [1.78, 3.54, 38.72], [1.63, 0.04, 37.47], [4.2, 1.84, 37.37], [4.2, 4.86, 37.05], [1.62, 6.65, 36.95], [1.78, 3.13, 35.72], [5.77, 0.66, 35.2], [0.25, 5.39, 34.66], [2.87, 0.15, 34.58], [3.16, 6.1, 34.26], [4.39, 3.04, 34.08], [1.71, 3.5, 32.57], [0.48, 0.58, 32.38], [0.37, 6.44, 31.8], [3.4, 1.15, 31.95], [3.31, 5.72, 31.45], [5.1, 3.29, 30.79], [5.08, 0.25, 29.57], [2.05, 1.56, 29.47], [1.86, 4.66, 29.25], [4.9, 5.83, 28.95], [5.54, 2.88, 27.88], [5.59, 8.76, 43.22], [0.32, 13.58, 42.67], [2.66, 8.34, 42.34], [3.23, 14.31, 41.99], [4.63, 11.21, 41.73], [1.54, 11.86, 40.35], [0.23, 8.79, 40.22], [5.77, 14.71, 39.89], [3.14, 9.49, 39.77], [2.86, 14.25, 39.18], [4.69, 11.76, 38.72], [4.53, 8.26, 37.47], [1.29, 10.06, 37.37], [1.29, 13.08, 37.05], [4.53, 14.88, 36.95], [4.69, 11.35, 35.72], [2.86, 8.88, 35.2], [3.15, 13.61, 34.66], [5.78, 8.37, 34.58], [0.25, 14.32, 34.26], [1.48, 11.26, 34.08], [4.2, 11.81, 32.5], [2.79, 8.64, 32.11], [2.64, 14.73, 31.78], [5.72, 9.42, 31.93], [5.56, 14.28, 31.39], [1.38, 11.73, 30.87], [0.76, 8.65, 29.34], [3.75, 10.03, 29.52], [3.88, 13.06, 29.31], [1.05, 14.2, 28.81], [0.27, 11.26, 28.0]], "largest_force_eV_per_A": 0.058}, "notes_on_the_results": {"warnings": ["Mg₂GeO₄'s bare levels, and so the dipole, are those of its partly filled plane, and may be far from a real surface's. So may the line-up, where the crystals hardly bond.", "The joined cell has rearranged, moving an atom of Zr in Zr₃Te by 1.5 Å, and another search could end elsewhere."]}, "run_times": ["structure search with the learned potential PET-MAD and D3 (260 atoms): 1,109 s on 16 vCPUs (AMD EPYC).", "r²SCAN+rVV10 potentials and edges of a bulk crystal in our DFT code (14 atoms): 4 s on 16 vCPUs (AMD EPYC).", "HSE06 band edges of a bulk crystal in our DFT code (14 atoms): 12 s on 16 vCPUs (AMD EPYC).", "r²SCAN+rVV10 relaxation of a slab in our DFT code, 7 runs (64 to 260 atoms): 305 to 3,682 s each on 16 vCPUs (Intel Xeon).", "r²SCAN+rVV10 single point of a slab in our DFT code, 3 runs (260 atoms): 389 to 458 s each on 60 vCPUs (AMD EPYC, Intel Xeon).", "r²SCAN+rVV10 single point of a slab in our DFT code, 4 runs (64 to 196 atoms): 78 to 387 s each on 16 vCPUs (Intel Xeon)."]}